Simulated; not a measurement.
{"material": "Cmcm Fe₃Al₂Si₄(001) on I4₁/amd LuVO₄(100)", "family": "metals on semiconductors and insulators", "design": {"substrate": "LuVO4", "film": "Fe3Al2Si4", "fit": 1}, "method": "One abrupt interface between two stoichiometric slabs in vacuum, at 0 K, with the film strained to the substrate. Indices are on the axes of each space group's standard setting. Each crystal was relaxed beforehand in r²SCAN+rVV10 in VASP. The learned potential PET-MAD ranked its faces and endings, and with D3 chose the arrangement, and but for magnetic metals and some other magnets set the film's thinning and inner displacements and each slab's far face, which DFT holds as they are. r²SCAN+rVV10 in our DFT code (PAW, 480 eV, dipole correction) relaxed up to 6 Å on each side of the interface, and the same atoms of each slab alone, for up to three pairs of endings. The values are those of the pair with the highest work of separation less the cost of its two cuts, which is the potential's less what the bare slabs gain in DFT. Band edges are those of the unstrained bulk crystals in HSE06, plus any spin–orbit shift from r²SCAN in VASP, lined up by the atoms' potentials in each slab's middle, and followed to the interface along any field there.", "check_against_measurements": {"summary": "The barriers were compared with published measurements on 249 pairs, whatever face was measured and with a pair's two barriers related by its measured gap, and were 0.45 eV off for electrons and 0.53 for holes (root mean square), with the largest misses on wide gaps. Their differences between two substrates under one metal beat predicting none, though for electrons only narrowly without the gaps of over 5 eV, but those between two metals on one substrate didn't: they were 0.44 eV off against 0.38, though 70% of those measured at 0.2 eV or more had the right sign. The works were compared with those of 62 pairs, mostly from liquid drops on ceramics or glass and then raised by 28% (the median by which the solid metals' calculated surface energies exceed their liquids' measured surface tensions), and were 0.76 J/m² too high on average, most of all on nitrides, SiC and diamond, and their differences were worse than predicting none (1.04 against 0.54 J/m²). The dipole is unchecked. Where two metals' barriers were calculated to differ by 0.65 eV or more, the measured difference was typically a third of that, so a ranking of metals is the calculation's, and may not hold in real contacts. The 25 electron barriers that were calculated at 0.6 eV or less, with 1.5 eV or more for holes, were 0.5 eV too low on average. About a fifth of the library was added after this comparison: most of its magnets, ordered alloys and semimetals, every crystal of over 24 atoms, and those with Pr, Nd or a noble gas. Eleven electron barriers with those metals, seven of them Cr's, were then 0.77 eV off, or 0.43 without Cr on BN, which was 2.2 eV too low. Three more were stopped unfinished.", "properties": {"electron barrier": {"bar": "missed, with an error in a change of substrate of 0.63 eV, against a bar of 0.40 and 1.31 for predicting no change", "least_change_taken_as_resolved": "0.65 eV"}, "hole barrier": {"bar": "missed, with an error in a change of substrate of 0.80 eV, against a bar of 0.40 and 1.71 for predicting no change", "least_change_taken_as_resolved": "0.8 eV"}}, "failed": {"a barrier's change between two metals on one substrate": "an error of 0.44 eV, against a bar of 0.40 and 0.38 for predicting no change", "work of separation": "an error in a change of 1.04 J/m², against a bar of 0.45 and 0.54 for predicting no change"}}, "known_limit": "Against measurements of liquid metals on crystals with a gap, this method's works of separation did worse than predicting no change. They are those of ideal, clean faces, and can be many times the measured ones, above all on diamond, SiC and nitrides. Where our DFT code holds a lanthanide's 4f shell in the core, it uses pslibrary's PAW files with an added f projector. That projector was set by agreement with VASP, so a repeat in VASP isn't wholly independent.", "warnings": ["The 4f electrons of Lu are held in the core, as for a trivalent atom, by pslibrary's PAW files with an added f projector that was set by agreement with VASP.", "Nothing tests how far the two crystals would react in time, or whether this interface could be grown. Other faces, endings or oxygen contents can give very different values."], "caution": "Some of these results are doubtful; see the notes after them.", "substrate": {"formula": "LuVO4", "space_group": "I4_1/amd", "lattice_lengths_A": [6.945, 6.945, 6.195], "face": "(100)", "cells_in_the_ending": 1, "outer_planes_before_relaxing": "O₂, Lu₂V₂O₄ at 1.3 Å, O₂ at 2.6 Å", "on_the_relaxed_bare_face": "each element's outermost atom lies at a depth of 0.0 Å for O, 1.2 Å for V and 1.3 Å for Lu", "hse06_gap_eV": 4.42, "r2scan_rvv10_gap_without_spin_orbit_coupling_eV": 3.26, "spin_orbit_coupling_included": true, "bare_ionisation_energy_eV": 8.71, "bare_electron_affinity_eV": 4.29}, "film": {"formula": "Fe3Al2Si4", "space_group": "Cmcm", "lattice_lengths_A": [3.621, 12.104, 9.961], "face": "(001)", "cells_in_the_ending": 1, "outer_planes_before_relaxing": "FeAl, FeSi₂ at 1.4 Å, FeAl at 2.7 Å", "on_the_relaxed_bare_face": "each element's outermost atom lies at a depth of 0.0 Å for Al, 0.3 Å for Fe and 1.2 Å for Si", "note": "The lattice lengths are the unstrained crystal's, and the bare levels the strained film's.", "bare_work_function_eV": 3.94}, "fit": "4 cells of Fe₃Al₂Si₄(001) on 2 of LuVO₄(100), with [100] along [010], in 86.0 Å² and 252 atoms; the film is strained by +2.4% and −4.1% in the plane and +1.2% along its normal", "values": {"electron_barrier_eV": 0.45, "hole_barrier_eV": 3.97, "work_of_separation_J_per_m2": 1.7, "shortest_distance_across_A": 1.77, "interface_dipole_eV": -0.79}, "standard_errors": {"electron_barrier_eV": 0.2, "hole_barrier_eV": 0.2, "interface_dipole_eV": 0.2}, "definitions": {"electron_barrier_eV": "The substrate's conduction edge less the Fermi level.", "hole_barrier_eV": "The Fermi level less the substrate's valence edge.", "work_of_separation_J_per_m2": "The energy to part the interface into two relaxed slabs, with the film still strained.", "shortest_distance_across_A": "The shortest distance between an atom of the substrate and one of the film.", "interface_dipole_eV": "How far joining raises the film's levels against the substrate's, from where a common vacuum level puts them.", "standard_errors": "Rough allowances for tied endings, a field in a slab, charge in r²SCAN's bands or a semimetal's gap on the k-mesh. They aren't statistical, and leave out the method's own error."}, "search": ["the learned potential PET-MAD, with D3's dispersion, relaxed 30 placings of 3 pairs of endings, and has a work of separation of 1.38 J/m² for this one", "LuVO₄ ends, before relaxing and in one cell of its face, in O₂, Lu₂V₂O₄ at 1.3 Å, O₂ at 2.6 Å", "Fe₃Al₂Si₄ ends, before relaxing and in one cell of its face, in FeAl, FeSi₂ at 1.4 Å, FeAl at 2.7 Å"], "other_endings": ["in the same DFT with Fe₃Al₂Si₄ ending in Si₂, FeAl at 1.3 Å, FeSi₂ at 2.6 Å, which ranks 0.42 J/m² behind: electron barrier 0.44 eV, hole barrier 3.98 eV, dipole +0.05 eV and work of separation 1.29 J/m², with a bare work function of 4.78 eV for Fe₃Al₂Si₄ and Si–O nearest across (its joined cell's furthest atom, of Si, moved 0.72 Å; less sure, for charge in r²SCAN's own bands)", "in the same DFT with Fe₃Al₂Si₄ ending in Si, FeAl at 1.0 Å, FeSi₂ at 2.4 Å (the cut goes through a plane of Si₂, and leaves it partly filled, with Si), which ranks 0.82 J/m² behind: electron barrier 0.41 eV, hole barrier 4.01 eV, dipole +0.47 eV and work of separation 0.87 J/m², with a bare work function of 5.17 eV for Fe₃Al₂Si₄ and Al–O nearest across (its joined cell's furthest atom, of Al, moved 1.72 Å; less sure, for charge in r²SCAN's own bands and a rearranged joined cell)"], "bonding": "shortest distance across 1.77 Å (Fe–O, the film's atom first); contacts within 1.17 times their covalent radii and 0.7 Å of both atoms' shortest: Fe–O 4.6 per nm² at 1.77–1.87 Å, Al–O 4.6 per nm² at 1.82–1.90 Å", "structure": {"cell_A": [[0.0, 6.945, 0.0], [-12.39, 0.0, 0.0], [0.0, 0.0, 50.4]], "symbols": "O O Lu Lu V V O O O O O O O O Lu Lu V V O O O O O O O O Lu Lu V V O O O O O O O O Lu Lu V V O O O O O O O O Lu Lu V V O O O O O O O O Lu Lu V V O O O O O O O O Lu Lu V V O O O O O O O O Lu Lu V V O O O O O O O O Lu Lu V V O O O O O O O O Lu Lu V V O O O O O O O O Lu Lu V V O O O O O O O O Lu Lu V V O O O O O O Si Si Al Fe Fe Si Si Fe Al Si Si Al Fe Fe Si Si Fe Al Si Si Al Fe Fe Si Si Fe Al Si Si Al Fe Fe Si Si Fe Al Si Si Al Fe Fe Si Si Fe Al Si Si Al Fe Fe Si Si Fe Al Si Si Al Fe Fe Si Si Fe Al Si Si Al Fe Fe Si Si Fe Al Si Si Al Fe Fe Si Si Fe Al Si Si Al Fe Fe Si Si Fe Al Si Si Al Fe Fe Si Si Fe Al Si Si Al Fe Fe Si Si Fe Al", "substrate_atoms": 144, "positions_from_the_learned_potential_A": [[-1.19, 3.47, 7.48], [-0.35, 0.0, 7.47], [-4.67, 6.94, 8.81], [-3.07, 3.47, 8.81], [-6.22, 3.47, 8.65], [-1.52, 6.94, 8.65], [-5.07, 2.18, 8.6], [-2.67, 1.29, 8.61], [-5.07, 4.76, 8.6], [-2.66, 5.65, 8.6], [-0.48, 6.94, 10.04], [-1.06, 3.47, 10.04], [-4.2, 6.94, 10.93], [-3.54, 3.47, 10.93], [-1.52, 3.47, 12.21], [-6.21, 0.0, 12.21], [-3.11, 6.94, 12.24], [-4.63, 3.47, 12.24], [-2.02, 5.64, 12.25], [-5.72, 4.78, 12.24], [-2.02, 1.3, 12.24], [-5.72, 2.17, 12.24], [-3.55, 3.47, 13.55], [-4.19, 0.0, 13.55], [-1.1, 3.47, 14.4], [-0.45, 6.95, 14.4], [-4.65, 0.0, 15.71], [-3.1, 3.47, 15.71], [-6.19, 3.47, 15.71], [-1.55, 0.0, 15.71], [-5.1, 2.16, 15.71], [-2.64, 1.31, 15.71], [-5.1, 4.78, 15.71], [-2.64, 5.64, 15.71], [-0.45, 0.0, 17.02], [-1.1, 3.47, 17.02], [-4.19, 0.0, 17.88], [-3.55, 3.47, 17.88], [-1.55, 3.47, 19.19], [-6.19, 0.0, 19.19], [-3.1, 0.0, 19.19], [-4.65, 3.47, 19.19], [-2.0, 5.64, 19.19], [-5.74, 4.78, 19.19], [-2.0, 1.31, 19.19], [-5.74, 2.16, 19.19], [-3.55, 3.47, 20.5], [-4.19, 0.0, 20.5], [-1.1, 3.47, 21.35], [-0.45, 6.95, 21.35], [-4.61, 0.01, 22.65], [-3.11, 3.49, 22.63], [-6.21, 3.47, 22.65], [-1.54, 6.94, 22.66], [-5.09, 2.18, 22.69], [-2.61, 1.31, 22.71], [-5.15, 4.8, 22.7], [-2.65, 5.66, 22.6], [-0.48, 6.84, 24.02], [-1.13, 3.57, 23.94], [-4.04, 6.83, 24.91], [-3.53, 3.7, 24.86], [-1.6, 3.69, 26.05], [-6.02, 0.04, 26.06], [-3.05, 0.17, 26.3], [-4.74, 3.63, 26.08], [-1.76, 5.93, 26.98], [-5.94, 4.83, 25.94], [-2.14, 1.58, 26.23], [-5.76, 2.23, 26.05], [-3.8, 3.92, 27.47], [-4.28, 0.33, 27.46], [-7.38, 3.47, 7.48], [-6.55, 0.0, 7.47], [-10.86, 6.94, 8.81], [-9.26, 3.47, 8.81], [-0.02, 3.47, 8.65], [-7.71, 6.94, 8.65], [-11.27, 2.18, 8.6], [-8.86, 1.29, 8.61], [-11.26, 4.76, 8.6], [-8.86, 5.65, 8.6], [-6.68, 6.94, 10.04], [-7.25, 3.47, 10.04], [-10.39, 6.94, 10.93], [-9.73, 3.47, 10.93], [-7.72, 3.47, 12.21], [-0.02, 0.0, 12.21], [-9.3, 6.94, 12.24], [-10.83, 3.47, 12.24], [-8.22, 5.64, 12.25], [-11.92, 4.78, 12.24], [-8.21, 1.3, 12.24], [-11.91, 2.17, 12.24], [-9.75, 3.47, 13.55], [-10.39, 0.0, 13.55], [-7.29, 3.47, 14.4], [-6.65, 6.95, 14.4], [-10.84, 0.0, 15.71], [-9.29, 3.47, 15.71], [0.0, 3.47, 15.71], [-7.74, 0.0, 15.71], [-11.29, 2.16, 15.71], [-8.84, 1.31, 15.71], [-11.29, 4.78, 15.71], [-8.84, 5.64, 15.71], [-6.65, 0.0, 17.02], [-7.29, 3.47, 17.02], [-10.39, 0.0, 17.88], [-9.75, 3.47, 17.88], [-7.74, 3.47, 19.19], [0.0, 0.0, 19.19], [-9.29, 0.0, 19.19], [-10.84, 3.47, 19.19], [-8.2, 5.64, 19.19], [-11.94, 4.78, 19.19], [-8.2, 1.31, 19.19], [-11.94, 2.16, 19.19], [-9.75, 3.47, 20.5], [-10.39, 0.0, 20.5], [-7.29, 3.47, 21.35], [-6.65, 6.95, 21.35], [-10.8, 6.94, 22.65], [-9.3, 3.47, 22.63], [-0.01, 3.49, 22.65], [-7.73, 0.01, 22.66], [-11.35, 2.15, 22.7], [-8.84, 1.29, 22.6], [-11.28, 4.77, 22.68], [-8.8, 5.64, 22.71], [-6.67, 0.11, 24.02], [-7.32, 3.39, 23.95], [-10.24, 0.11, 24.92], [-9.72, 3.26, 24.85], [-7.8, 3.25, 26.05], [-12.24, 6.94, 26.07], [-9.26, 6.77, 26.31], [-10.93, 3.34, 26.07], [-8.39, 5.34, 26.24], [-11.96, 4.74, 26.06], [-7.96, 1.0, 26.97], [-12.12, 2.15, 25.9], [-10.0, 3.01, 27.46], [-10.49, 6.64, 27.46], [-10.73, 0.86, 42.93], [-8.83, 6.07, 42.82], [-7.15, 0.86, 41.94], [-10.82, 6.07, 41.57], [-8.29, 6.07, 40.38], [-9.69, 0.86, 40.39], [-12.1, 0.86, 40.43], [-10.84, 6.07, 39.12], [-7.17, 0.86, 38.99], [-8.74, 6.07, 38.06], [-10.44, 0.86, 37.71], [-12.01, 6.06, 36.78], [-8.35, 0.86, 36.63], [-10.91, 0.85, 35.37], [-9.47, 6.08, 35.37], [-7.1, 6.06, 35.37], [-8.35, 0.86, 34.13], [-12.03, 6.07, 33.92], [-10.43, 0.86, 33.06], [-8.74, 6.07, 32.67], [-7.18, 0.88, 31.7], [-10.85, 6.09, 31.63], [-8.32, 6.01, 30.41], [-9.69, 0.88, 30.25], [-12.13, 0.88, 30.24], [-11.0, 6.17, 29.16], [-7.47, 0.85, 28.81], [-4.53, 6.07, 42.93], [-2.64, 4.33, 42.82], [-0.96, 6.07, 41.94], [-4.63, 4.33, 41.57], [-2.1, 4.33, 40.38], [-3.49, 6.07, 40.39], [-5.91, 6.07, 40.43], [-4.64, 4.33, 39.12], [-0.97, 6.07, 38.99], [-2.55, 4.33, 38.06], [-4.25, 6.07, 37.71], [-5.82, 4.33, 36.78], [-2.16, 6.07, 36.63], [-4.72, 6.06, 35.37], [-3.27, 4.34, 35.37], [-0.91, 4.32, 35.37], [-2.16, 6.06, 34.13], [-5.81, 4.33, 33.95], [-4.23, 6.07, 33.06], [-2.55, 4.32, 32.67], [-0.99, 6.05, 31.7], [-4.63, 4.36, 31.63], [-2.13, 4.23, 30.4], [-3.49, 6.05, 30.25], [-5.94, 6.06, 30.24], [-4.69, 4.27, 29.13], [-1.28, 6.08, 28.82], [-10.73, 4.33, 42.93], [-8.83, 2.59, 42.82], [-7.15, 4.33, 41.94], [-10.82, 2.6, 41.57], [-8.29, 2.6, 40.38], [-9.69, 4.33, 40.39], [-12.1, 4.33, 40.43], [-10.84, 2.6, 39.12], [-7.17, 4.33, 38.99], [-8.74, 2.6, 38.06], [-10.44, 4.33, 37.71], [-12.01, 2.59, 36.78], [-8.35, 4.34, 36.63], [-10.91, 4.33, 35.37], [-9.47, 2.6, 35.37], [-7.1, 2.59, 35.37], [-8.36, 4.33, 34.14], [-12.0, 2.59, 33.95], [-10.45, 4.34, 33.04], [-8.75, 2.61, 32.67], [-7.12, 4.32, 31.76], [-10.83, 2.58, 31.63], [-8.32, 2.69, 30.4], [-9.84, 4.37, 30.24], [-12.2, 4.37, 30.09], [-10.89, 2.65, 29.13], [-7.29, 4.41, 28.93], [-4.53, 2.6, 42.93], [-2.64, 0.86, 42.82], [-0.96, 2.6, 41.94], [-4.63, 0.86, 41.57], [-2.1, 0.86, 40.38], [-3.49, 2.6, 40.39], [-5.91, 2.6, 40.43], [-4.64, 0.86, 39.12], [-0.97, 2.6, 38.99], [-2.55, 0.86, 38.06], [-4.25, 2.59, 37.71], [-5.82, 0.85, 36.78], [-2.16, 2.6, 36.63], [-4.72, 2.59, 35.37], [-3.27, 0.87, 35.37], [-0.91, 0.85, 35.37], [-2.16, 2.59, 34.14], [-5.84, 0.85, 33.92], [-4.25, 2.59, 33.03], [-2.55, 0.86, 32.67], [-0.93, 2.61, 31.76], [-4.66, 0.83, 31.63], [-2.13, 0.92, 30.42], [-3.66, 2.55, 30.26], [-6.01, 2.56, 30.08], [-4.81, 0.76, 29.16], [-1.09, 2.52, 28.92]], "relaxed_positions_A": [[-1.19, 3.47, 7.48], [-0.35, 0.0, 7.47], [-4.67, 6.94, 8.81], [-3.07, 3.47, 8.81], [-6.22, 3.47, 8.65], [-1.52, 6.94, 8.65], [-5.07, 2.18, 8.6], [-2.67, 1.29, 8.61], [-5.07, 4.76, 8.6], [-2.66, 5.65, 8.6], [-0.48, 6.94, 10.04], [-1.06, 3.47, 10.04], [-4.2, 6.94, 10.93], [-3.54, 3.47, 10.93], [-1.52, 3.47, 12.21], [-6.21, 0.0, 12.21], [-3.11, 6.94, 12.24], [-4.63, 3.47, 12.24], [-2.02, 5.64, 12.25], [-5.72, 4.78, 12.24], [-2.02, 1.3, 12.24], [-5.72, 2.17, 12.24], [-3.55, 3.47, 13.55], [-4.19, 0.0, 13.55], [-1.1, 3.47, 14.4], [-0.45, 6.95, 14.4], [-4.65, 0.0, 15.71], [-3.1, 3.47, 15.71], [-6.19, 3.47, 15.71], [-1.55, 0.0, 15.71], [-5.1, 2.16, 15.71], [-2.64, 1.31, 15.71], [-5.1, 4.78, 15.71], [-2.64, 5.64, 15.71], [-0.45, 0.0, 17.02], [-1.1, 3.47, 17.02], [-4.19, 0.0, 17.88], [-3.55, 3.47, 17.88], [-1.55, 3.47, 19.19], [-6.19, 0.0, 19.19], [-3.1, 0.0, 19.19], [-4.65, 3.47, 19.19], [-2.0, 5.64, 19.19], [-5.74, 4.78, 19.19], [-2.0, 1.31, 19.19], [-5.74, 2.16, 19.19], [-3.55, 3.47, 20.5], [-4.19, 0.0, 20.5], [-1.1, 3.47, 21.35], [-0.45, 6.95, 21.35], [-4.6, 0.05, 22.65], [-3.18, 3.48, 22.67], [-6.26, 3.49, 22.68], [-1.53, 6.92, 22.66], [-5.1, 2.21, 22.64], [-2.56, 1.34, 22.63], [-5.21, 4.84, 22.7], [-2.71, 5.67, 22.63], [-0.44, 6.72, 23.98], [-1.26, 3.58, 23.93], [-3.81, 7.31, 24.82], [-3.75, 3.6, 24.84], [-2.0, 4.23, 25.9], [-5.68, 0.39, 25.98], [-2.78, 0.81, 26.2], [-5.0, 3.94, 26.12], [-1.63, 6.37, 26.74], [-5.87, 5.26, 25.66], [-1.92, 2.31, 26.82], [-6.04, 2.5, 26.13], [-3.72, 4.48, 27.22], [-4.04, 0.74, 27.34], [-7.38, 3.47, 7.48], [-6.55, 0.0, 7.47], [-10.86, 6.94, 8.81], [-9.26, 3.47, 8.81], [-0.02, 3.47, 8.65], [-7.71, 6.94, 8.65], [-11.27, 2.18, 8.6], [-8.86, 1.29, 8.61], [-11.26, 4.76, 8.6], [-8.86, 5.65, 8.6], [-6.68, 6.94, 10.04], [-7.25, 3.47, 10.04], [-10.39, 6.94, 10.93], [-9.73, 3.47, 10.93], [-7.72, 3.47, 12.21], [-0.02, 0.0, 12.21], [-9.3, 6.94, 12.24], [-10.83, 3.47, 12.24], [-8.22, 5.64, 12.25], [-11.92, 4.78, 12.24], [-8.21, 1.3, 12.24], [-11.91, 2.17, 12.24], [-9.75, 3.47, 13.55], [-10.39, 0.0, 13.55], [-7.29, 3.47, 14.4], [-6.65, 6.95, 14.4], [-10.84, 0.0, 15.71], [-9.29, 3.47, 15.71], [0.0, 3.47, 15.71], [-7.74, 0.0, 15.71], [-11.29, 2.16, 15.71], [-8.84, 1.31, 15.71], [-11.29, 4.78, 15.71], [-8.84, 5.64, 15.71], [-6.65, 0.0, 17.02], [-7.29, 3.47, 17.02], [-10.39, 0.0, 17.88], [-9.75, 3.47, 17.88], [-7.74, 3.47, 19.19], [0.0, 0.0, 19.19], [-9.29, 0.0, 19.19], [-10.84, 3.47, 19.19], [-8.2, 5.64, 19.19], [-11.94, 4.78, 19.19], [-8.2, 1.31, 19.19], [-11.94, 2.16, 19.19], [-9.75, 3.47, 20.5], [-10.39, 0.0, 20.5], [-7.29, 3.47, 21.35], [-6.65, 6.95, 21.35], [-10.8, 6.89, 22.65], [-9.37, 3.46, 22.67], [-0.06, 3.46, 22.68], [-7.73, 0.02, 22.66], [-11.41, 2.11, 22.7], [-8.9, 1.28, 22.63], [-11.29, 4.73, 22.64], [-8.76, 5.61, 22.63], [-6.63, 0.23, 23.98], [-7.45, 3.36, 23.93], [-10.0, -0.37, 24.82], [-9.95, 3.34, 24.85], [-8.19, 2.71, 25.9], [-11.87, 6.55, 25.98], [-8.98, 6.13, 26.2], [-11.19, 3.0, 26.12], [-8.12, 4.63, 26.82], [-12.23, 4.44, 26.14], [-7.82, 0.57, 26.74], [-12.06, 1.68, 25.66], [-9.91, 2.45, 27.22], [-10.24, 6.2, 27.34], [-10.68, 0.87, 42.68], [-8.78, 6.07, 42.58], [-7.1, 0.86, 41.7], [-10.77, 6.07, 41.33], [-8.24, 6.08, 40.14], [-9.64, 0.87, 40.15], [-12.05, 0.87, 40.18], [-10.78, 6.07, 38.87], [-7.12, 0.87, 38.75], [-8.69, 6.08, 37.81], [-10.39, 0.86, 37.46], [-11.96, 6.07, 36.54], [-8.3, 0.87, 36.39], [-10.86, 0.86, 35.13], [-9.42, 6.08, 35.12], [-7.05, 6.07, 35.13], [-8.31, 0.88, 33.9], [-12.0, 6.07, 33.66], [-10.35, 0.87, 32.84], [-8.67, 6.07, 32.44], [-7.12, 0.89, 31.38], [-10.8, 6.17, 31.38], [-8.31, 5.94, 30.18], [-9.58, 0.87, 30.03], [-12.11, 0.93, 29.94], [-10.97, 6.14, 28.95], [-7.45, 0.71, 28.61], [-4.48, 6.07, 42.68], [-2.59, 4.34, 42.58], [-0.9, 6.07, 41.7], [-4.58, 4.34, 41.33], [-2.05, 4.34, 40.14], [-3.44, 6.07, 40.15], [-5.86, 6.08, 40.18], [-4.59, 4.34, 38.87], [-0.92, 6.08, 38.75], [-2.49, 4.34, 37.81], [-4.2, 6.07, 37.46], [-5.77, 4.33, 36.54], [-2.1, 6.08, 36.39], [-4.66, 6.07, 35.13], [-3.22, 4.35, 35.12], [-0.85, 4.33, 35.13], [-2.12, 6.06, 33.9], [-5.78, 4.33, 33.7], [-4.16, 6.07, 32.84], [-2.5, 4.33, 32.4], [-0.93, 6.05, 31.38], [-4.59, 4.42, 31.34], [-2.11, 4.19, 30.09], [-3.38, 6.07, 30.03], [-5.92, 6.01, 29.94], [-4.68, 4.37, 28.81], [-1.26, 6.23, 28.61], [-10.68, 4.34, 42.68], [-8.78, 2.6, 42.58], [-7.1, 4.34, 41.7], [-10.77, 2.6, 41.33], [-8.24, 2.6, 40.14], [-9.64, 4.34, 40.15], [-12.05, 4.34, 40.18], [-10.78, 2.6, 38.87], [-7.12, 4.34, 38.75], [-8.69, 2.6, 37.81], [-10.39, 4.34, 37.46], [-11.96, 2.59, 36.54], [-8.3, 4.34, 36.39], [-10.86, 4.33, 35.13], [-9.42, 2.61, 35.12], [-7.05, 2.59, 35.13], [-8.33, 4.32, 33.89], [-11.97, 2.6, 33.7], [-10.4, 4.34, 32.74], [-8.7, 2.61, 32.4], [-7.08, 4.3, 31.48], [-10.79, 2.52, 31.34], [-8.3, 2.74, 30.09], [-9.92, 4.34, 30.07], [-12.28, 4.28, 29.56], [-10.87, 2.57, 28.81], [-7.44, 4.51, 28.5], [-4.48, 2.6, 42.68], [-2.59, 0.86, 42.58], [-0.9, 2.6, 41.7], [-4.58, 0.86, 41.33], [-2.05, 0.87, 40.14], [-3.44, 2.6, 40.15], [-5.86, 2.6, 40.18], [-4.59, 0.87, 38.87], [-0.92, 2.6, 38.75], [-2.49, 0.87, 37.81], [-4.2, 2.6, 37.46], [-5.77, 0.86, 36.54], [-2.1, 2.61, 36.39], [-4.66, 2.6, 35.13], [-3.22, 0.87, 35.12], [-0.85, 0.86, 35.13], [-2.14, 2.62, 33.89], [-5.8, 0.86, 33.66], [-4.2, 2.59, 32.74], [-2.47, 0.87, 32.44], [-0.88, 2.63, 31.48], [-4.61, 0.77, 31.38], [-2.12, 0.99, 30.18], [-3.72, 2.6, 30.07], [-6.08, 2.66, 29.56], [-4.77, 0.8, 28.96], [-1.24, 2.43, 28.5]], "largest_force_eV_per_A": 0.046}, "notes_on_the_results": {"warnings": ["The Fermi level has reached r²SCAN's own conduction band, whose carriers hold it back, so the barriers are less sure. The edges are read just behind the relaxed atoms.", "The joined cell has rearranged, moving an atom of O in LuVO₄ by 1.2 Å, and another search could end elsewhere."]}, "run_times": ["structure search with the learned potential PET-MAD and D3 (252 atoms): 589 s on 16 vCPUs (AMD EPYC).", "r²SCAN+rVV10 potentials and edges of a bulk crystal in our DFT code (12 atoms): 6 s on 16 vCPUs (AMD EPYC).", "HSE06 band edges of a bulk crystal in our DFT code (12 atoms): 53 s on 16 vCPUs (AMD EPYC).", "r²SCAN+rVV10 relaxation of a slab in our DFT code, 8 runs (144 to 252 atoms): 933 to 12,976 s each on 16 vCPUs (AMD EPYC, Intel Xeon).", "r²SCAN+rVV10 single point of a slab in our DFT code, 3 runs (252 atoms): 4,394 to 10,450 s each on 60 vCPUs (AMD EPYC, Intel Xeon).", "r²SCAN+rVV10 single point of a slab in our DFT code (144 atoms): 2,012 s on 16 vCPUs (Intel Xeon).", "r²SCAN+rVV10 relaxation of a slab in our DFT code, 3 runs (108 atoms): 126 to 180 s each on 16 vCPUs (Intel Xeon).", "r²SCAN+rVV10 single point of a slab in our DFT code, 3 runs (108 atoms): 230 to 305 s each on 16 vCPUs (Intel Xeon)."]}